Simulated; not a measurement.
{"property": "energy of slip along a plane", "host": "RuSi", "host_structure": "B2", "slip": "slip by 1/2[1 1 -1] on (1 1 2)", "series": ["The slip by 1/2[1 1 -1] on (1 1 2) in B2 crystals", "Slip in B2 RuSi"], "definition": "It's the generalised stacking-fault energy: the excess over the perfect crystal, for each unit of area, as the crystal above a plane slips on that below. Its highest value is the unstable fault energy, and isn't a dislocation's Peierls barrier. On the straight path the atoms and the cell relax only along the normal. No atom relaxes along the vector, and the plane keeps its smallest cell, so a lower route may exist.", "method": "r²SCAN, with plane waves and PAW, in a leaning periodic cell of 36 atoms with no vacuum, and one slip plane in its 21 Å. The learned potential PET-MAD mapped 99 shifts, up to 0.9 Å to either side of the straight path. It found no route over 4% lower, and r²SCAN's top fell by under 2% when it was shaken and freed sideways. The plane waves faded out smoothly about a cutoff of 450 eV, with Gaussian smearing of 0.2 eV, and energies are taken to zero width. It was relaxed on 8×7×2 k-points, and its energy is on 14×11×2. The DFT code's search for lower electronic states ran on each final structure, on the coarser mesh, and included magnetic ones. PBEsol, RPBE and LDA repeated the highest points and the end as single points on r²SCAN's structures, at 360, 360 and 360 eV. The structures were scaled by 0.999 for PBEsol, 1.012 for RPBE and 0.993 for LDA, which brings the pure host to that functional's own volume. There is no spin–orbit coupling, and no vibration or temperature. Neighbours are listed out to 3.08 Å, or to 1.22 times the nearest one's distance if that is more.", "known_errors": "The energy of slip hasn't been checked against measurements. Cells half as long again moved six curves' tops by 0.3% on average. A search on a wider grid, with about four times the points, found no lower unbroken path for any of 20 curves drawn at random.", "geometry_r2SCAN": {"vector_in_the_printed_cells_ang": [0.0, -2.523, 0.0], "its_length_ang": 2.523, "gap_between_the_atomic_planes_ang": 1.19}, "straight_path": {"highest_energy_mJ_per_m2": {"r2SCAN": 1884, "PBEsol": 1862, "RPBE": 1666, "LDA": 1908}, "agreement": "The methods agree on the sign. They span 242, or 13% of their mean size.", "its_share_of_the_vector": 1.0, "remark": "The straight path is highest at its end, so no barrier holds the fault there. Before that it peaks near 0.5 of the vector, at about 1121 mJ/m² in r²SCAN, and dips.", "steepest_slope_r2SCAN_GPa": 21.22, "curve_r2SCAN": {"share_of_the_vector": [0.1, 0.2, 0.3, 0.4, 0.5, 0.6, 0.7, 0.8, 0.9, 1.0], "energy_mJ_per_m2": [255, 759, 1040, 1115, 1121, 1083, 1144, 1399, 1707, 1884], "restoring_stress_GPa": [17.93, 17.07, 5.69, 0.88, -0.9, -1.05, 6.6, 12.76, 10.38, 3.57], "expansion_along_the_normal_ang": [0.07, 0.17, 0.22, 0.26, 0.3, 0.32, 0.31, 0.3, 0.31, 0.3], "shortest_distance_across_the_plane_ang": ["Si–Ru 2.48", "Si–Ru 2.50", "Si–Ru 2.52", "Ru–Si 2.55", "Ru–Si 2.58", "Si–Si 2.61", "Si–Si 2.61", "Si–Si 2.64", "Si–Si 2.70", "Si–Si 2.73"]}, "at_the_highest_point_r2SCAN": {"on_the_coarser_mesh_mJ_per_m2": 1898, "nearest_inequivalent_atoms": [{"element": "Si", "height_ang": -1.89, "neighbours_ang": "2 Ru at 2.425, 2 Ru at 2.526, 2 Ru at 2.588, 1 Ru at 2.630, 1 Si at 2.761, 2 Si at 2.862, 3 Si at 2.960", "bader_charge_e": 0.72}, {"element": "Ru", "height_ang": -0.93, "neighbours_ang": "1 Si at 2.415, 2 Si at 2.425, 2 Si at 2.525, 3 Ru at 2.837, 2 Ru at 2.872, 1 Ru at 2.964", "bader_charge_e": -0.69}, {"element": "Si", "height_ang": -0.83, "neighbours_ang": "2 Ru at 2.517, 3 Ru at 2.524, 2 Si at 2.725, 1 Si at 2.761, 2 Si at 2.862, 1 Si at 2.895", "bader_charge_e": 0.43}, {"element": "Si", "height_ang": 0.74, "neighbours_ang": "2 Ru at 2.517, 3 Ru at 2.524, 2 Si at 2.725, 1 Si at 2.761, 2 Si at 2.862, 1 Si at 2.895", "bader_charge_e": 0.43}, {"element": "Ru", "height_ang": 0.83, "neighbours_ang": "1 Si at 2.415, 2 Si at 2.425, 2 Si at 2.525, 3 Ru at 2.837, 2 Ru at 2.872, 1 Ru at 2.964", "bader_charge_e": -0.69}, {"element": "Si", "height_ang": 1.8, "neighbours_ang": "2 Ru at 2.425, 2 Ru at 2.526, 2 Ru at 2.588, 1 Ru at 2.630, 1 Si at 2.761, 2 Si at 2.862, 3 Si at 2.960", "bader_charge_e": 0.72}], "cell_ang": [[4.121, 0.0, 0.0], [0.0, 5.047, 0.0], [0.0, -2.523, 21.713]], "atoms_ang": ["Ru 2.060 3.364 0.556", "Si 2.060 0.841 0.556", "Ru 0.000 1.682 1.743", "Si 0.000 4.206 1.751", "Ru 2.060 0.000 2.927", "Si 2.060 2.523 2.936", "Ru 0.000 3.364 4.113", "Si 0.000 0.841 4.133", "Ru 2.060 1.682 5.296", "Si 2.060 4.206 5.313", "Ru 0.000 0.000 6.483", "Si 0.000 2.523 6.540", "Ru 2.060 3.364 7.653", "Si 2.060 0.841 7.676", "Ru 0.000 1.682 8.855", "Si 0.000 -0.841 8.975", "Ru 2.060 0.000 9.940", "Si 2.060 2.523 10.032", "Ru 0.000 0.841 11.698", "Si 0.000 3.364 11.605", "Ru 2.060 -0.841 12.782", "Si 2.060 1.682 12.662", "Ru 0.000 2.523 13.984", "Si 0.000 0.000 13.961", "Ru 2.060 0.841 15.154", "Si 2.060 -1.682 15.097", "Ru 0.000 -0.841 16.342", "Si 0.000 1.682 16.324", "Ru 2.060 2.523 17.525", "Si 2.060 0.000 17.504", "Ru 0.000 0.841 18.710", "Si 0.000 -1.682 18.702", "Ru 2.060 -0.841 19.895", "Si 2.060 1.682 19.886", "Ru 0.000 2.523 21.082", "Si 0.000 0.000 21.081"]}}, "straight_path's_end": "It still bears a restoring stress of +3.6 GPa in r²SCAN, so it isn't at a minimum, and its energy would fall if it relaxed along the vector.", "energy_at_the_straight_path's_end_mJ_per_m2": {"r2SCAN": 1884, "PBEsol": 1862, "RPBE": 1666, "LDA": 1908}, "perfect_crystal_r2SCAN": {"space_group": "Pm-3m (221)", "unstrained_cell_to_which_the_indices_refer": {"a_ang": 2.914, "b_ang": 2.914, "c_ang": 2.914, "alpha": 90.0, "beta": 90.0, "gamma": 90.0}, "bulk_modulus_at_fixed_shape_and_sites_GPa": 279, "atoms": [{"element": "Ru", "neighbours_ang": "8 Si at 2.523, 6 Ru at 2.914", "bader_charge_e": -0.77}, {"element": "Si", "neighbours_ang": "8 Ru at 2.523, 6 Si at 2.914", "bader_charge_e": 0.77}]}, "run_times": ["r²SCAN relaxation of the perfect crystal, in the DFT code (2 atoms): 16 s on 8 vCPUs (AMD EPYC).", "a search of paths of slip on the learned potential PET-MAD (22 atoms): 46 s on 16 vCPUs (AMD EPYC).", "r²SCAN single points of the perfect crystal, in the DFT code (36 atoms): 184 s on 8 vCPUs (AMD EPYC).", "r²SCAN relaxations and single points along a slip, in the DFT code, 11 runs (36 atoms): 138 to 449 s each on 16 vCPUs (AMD EPYC).", "PBEsol search for the perfect crystal's volume, in the DFT code (2 atoms): 4 s on 8 vCPUs (AMD EPYC).", "PBEsol single points on r²SCAN's structures, in the DFT code (36 atoms): 214 s on 16 vCPUs (AMD EPYC).", "RPBE search for the perfect crystal's volume, in the DFT code (2 atoms): 6 s on 8 vCPUs (AMD EPYC).", "RPBE single points on r²SCAN's structures, in the DFT code (36 atoms): 292 s on 16 vCPUs (AMD EPYC).", "LDA search for the perfect crystal's volume, in the DFT code (2 atoms): 5 s on 8 vCPUs (AMD EPYC).", "LDA single points on r²SCAN's structures, in the DFT code (36 atoms): 211 s on 16 vCPUs (AMD EPYC)."]}